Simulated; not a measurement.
{"series": "Adsorption of compounds of Zr on a free sheet of graphene", "what_changes": "the ligands", "about": "These values are gathered from the members' own records, and the series may have further members that aren't given here. A pair of members is compared in the methods that have both. The methods disagree on it if two put it in opposite orders, each by more than any stated margin, and it's otherwise too close to tell if one is within that margin. Signs are counted likewise. A percentage is null where the mean size is within the margin. Agreement between methods doesn't show that they're right.", "quantities": [{"quantity": "adsorption energy, in eV", "methods_and_checks": ["Plane-wave PAW DFT, with one adsorbate in a periodic slab's cell. A learned potential proposed the poses, r²SCAN+rVV10 relaxed the best, and the other functionals took its lowest structure, which they relaxed again on metals and left as it was elsewhere, so another form may be lower in them. Each value is for the lowest structure found in which the adsorbate stays whole, counted from the clean slab and the free adsorbate, and is negative for binding. A member that reacted in every start, or in effect in its lowest structure, is missing. Reactions weren't searched for and no barrier was calculated, so a member with no remark on a lower product may be only metastable too. Members can also differ in their cell, as each one's coverage shows, and unlike surfaces in their slab's thickness and in how fully they're ended."], "members": [{"member": "ZrCl4", "note": "0.8 per nm²; no bond to the surface; its class is unchecked against measurements", "r²SCAN+rVV10": -0.43, "rev-vdW-DF2": -0.4, "RPBE-D3": -0.42}, {"member": "Zr(NMe2)4", "note": "0.8 per nm²; no bond to the surface; its class is unchecked against measurements", "r²SCAN+rVV10": -0.69, "rev-vdW-DF2": -0.64, "RPBE-D3": -0.69}, {"member": "ZrCp(NMe2)3", "note": "0.8 per nm²; no bond to the surface; its class is unchecked against measurements", "r²SCAN+rVV10": -0.71, "rev-vdW-DF2": -0.66, "RPBE-D3": -0.68}, {"member": "Zr(NEtMe)4", "note": "0.8 per nm²; no bond to the surface; its class is unchecked against measurements. ", "r²SCAN+rVV10": -0.78, "rev-vdW-DF2": -0.74, "RPBE-D3": -0.79}], "agreement": {"margin": 0.05, "all methods": {"on_each_member's_sign": {"agree": 4, "disagree": 0}, "on_each_pair's_order": {"agree": 5, "disagree": 0, "too_close_to_tell": 1}}, "rev-vdW-DF2 against r²SCAN+rVV10": {"on_each_member's_sign": {"agree": 4, "disagree": 0}, "on_each_pair's_order": {"agree": 5, "disagree": 0, "too_close_to_tell": 1}, "mean_difference": 0.0425, "mean_absolute_difference_as_percent_of_the_mean_size": 6.5, "mean_absolute_difference_in_changes_between_members_as_percent_of_their_mean_size": 6.5}, "RPBE-D3 against r²SCAN+rVV10": {"on_each_member's_sign": {"agree": 4, "disagree": 0}, "on_each_pair's_order": {"agree": 5, "disagree": 0, "too_close_to_tell": 1}, "mean_difference": 0.0075, "mean_absolute_difference_as_percent_of_the_mean_size": 1.9, "mean_absolute_difference_in_changes_between_members_as_percent_of_their_mean_size": 12.1}}}]}